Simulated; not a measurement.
{"material": "Pm-3m ScAl₃(100) on P6₃/mmc InSe(0001)", "family": "metals on semiconductors and insulators", "design": {"substrate": "InSe", "film": "ScAl3", "fit": 1}, "method": "One abrupt interface between two stoichiometric slabs in vacuum, at 0 K, with the film strained to the substrate. Indices are on the axes of each space group's standard setting. Each crystal was relaxed beforehand in r²SCAN+rVV10 in VASP. The learned potential PET-MAD ranked its faces and endings, and with D3 chose the arrangement, and but for magnetic metals and some other magnets set the film's thinning and inner displacements and each slab's far face, which DFT holds as they are. r²SCAN+rVV10 in our DFT code (PAW, 480 eV, dipole correction) relaxed up to 6 Å on each side of the interface, and the same atoms of each slab alone, for up to three pairs of endings. The values are those of the pair with the highest work of separation less the cost of its two cuts, which is the potential's less what the bare slabs gain in DFT. Band edges are those of the unstrained bulk crystals in HSE06, plus any spin–orbit shift from r²SCAN in VASP, lined up by the atoms' potentials in each slab's middle, and followed to the interface along any field there.", "check_against_measurements": {"summary": "The barriers were compared with published measurements on 249 pairs, whatever face was measured and with a pair's two barriers related by its measured gap, and were 0.45 eV off for electrons and 0.53 for holes (root mean square), with the largest misses on wide gaps. Their differences between two substrates under one metal beat predicting none, though for electrons only narrowly without the gaps of over 5 eV, but those between two metals on one substrate didn't: they were 0.44 eV off against 0.38, though 70% of those measured at 0.2 eV or more had the right sign. The works were compared with those of 62 pairs, mostly from liquid drops on ceramics or glass and then raised by 28% (the median by which the solid metals' calculated surface energies exceed their liquids' measured surface tensions), and were 0.76 J/m² too high on average, most of all on nitrides, SiC and diamond, and their differences were worse than predicting none (1.04 against 0.54 J/m²). The dipole is unchecked. Where two metals' barriers were calculated to differ by 0.65 eV or more, the measured difference was typically a third of that, so a ranking of metals is the calculation's, and may not hold in real contacts. The 25 electron barriers that were calculated at 0.6 eV or less, with 1.5 eV or more for holes, were 0.5 eV too low on average. About a fifth of the library was added after this comparison: most of its magnets, ordered alloys and semimetals, every crystal of over 24 atoms, and those with Pr, Nd or a noble gas. Eleven electron barriers with those metals, seven of them Cr's, were then 0.77 eV off, or 0.43 without Cr on BN, which was 2.2 eV too low. Three more were stopped unfinished.", "properties": {"electron barrier": {"bar": "missed, with an error in a change of substrate of 0.63 eV, against a bar of 0.40 and 1.31 for predicting no change", "least_change_taken_as_resolved": "0.65 eV"}, "hole barrier": {"bar": "missed, with an error in a change of substrate of 0.80 eV, against a bar of 0.40 and 1.71 for predicting no change", "least_change_taken_as_resolved": "0.8 eV"}}, "failed": {"a barrier's change between two metals on one substrate": "an error of 0.44 eV, against a bar of 0.40 and 0.38 for predicting no change", "work of separation": "an error in a change of 1.04 J/m², against a bar of 0.45 and 0.54 for predicting no change"}}, "known_limit": "Against measurements of liquid metals on crystals with a gap, this method's works of separation did worse than predicting no change. They are those of ideal, clean faces, and can be many times the measured ones, above all on diamond, SiC and nitrides.", "warnings": ["Nothing tests how far the two crystals would react in time, or whether this interface could be grown. Other faces, endings or oxygen contents can give very different values."], "caution": "Some of these results are doubtful; see the notes after them.", "substrate": {"formula": "InSe", "space_group": "P6_3/mmc", "lattice_lengths_A": [4.026, 4.026, 16.911], "face": "(0001)", "cells_in_the_ending": 1, "outer_planes_before_relaxing": "Se, In at 1.3 Å", "on_the_relaxed_bare_face": "each element's outermost atom lies at a depth of 0.0 Å for Se and 1.3 Å for In", "hse06_gap_eV": 1.12, "r2scan_rvv10_gap_without_spin_orbit_coupling_eV": 0.81, "spin_orbit_coupling_included": true, "bare_ionisation_energy_eV": 5.69, "bare_electron_affinity_eV": 4.57}, "film": {"formula": "ScAl3", "space_group": "Pm-3m", "lattice_lengths_A": [4.079, 4.079, 4.079], "face": "(100)", "cells_in_the_ending": 1, "outer_planes_before_relaxing": "ScAl, Al₂ at 2.0 Å", "on_the_relaxed_bare_face": "each element's outermost atom lies at a depth of 0.0 Å for Sc and 0.1 Å for Al", "note": "The lattice lengths are the unstrained crystal's, and the bare levels the strained film's.", "bare_work_function_eV": 3.75}, "fit": "5 cells of ScAl₃(100) on 6 of InSe(0001), with [010] along [11-20], in 84.2 Å² and 132 atoms; the film is strained by +2.5% and −1.3% in the plane and −0.1% along its normal", "values": {"electron_barrier_eV": 0.32, "hole_barrier_eV": 0.8, "work_of_separation_J_per_m2": 0.73, "shortest_distance_across_A": 2.42, "interface_dipole_eV": -1.14}, "standard_errors": {}, "definitions": {"electron_barrier_eV": "The substrate's conduction edge less the Fermi level.", "hole_barrier_eV": "The Fermi level less the substrate's valence edge.", "work_of_separation_J_per_m2": "The energy to part the interface into two relaxed slabs, with the film still strained.", "shortest_distance_across_A": "The shortest distance between an atom of the substrate and one of the film.", "interface_dipole_eV": "How far joining raises the film's levels against the substrate's, from where a common vacuum level puts them."}, "search": ["the learned potential PET-MAD, with D3's dispersion, relaxed 32 placings of 2 pairs of endings, and has a work of separation of 0.86 J/m² for this one", "InSe ends, before relaxing and in one cell of its face, in Se, In at 1.3 Å", "ScAl₃ ends, before relaxing and in one cell of its face, in ScAl, Al₂ at 2.0 Å"], "other_endings": ["in the same DFT with ScAl₃ ending in Al₂, ScAl at 2.0 Å, which ranks 0.37 J/m² behind: electron barrier 0.30 eV, hole barrier 0.82 eV, dipole −0.45 eV and work of separation 0.41 J/m², with a bare work function of 4.42 eV for ScAl₃ and Al–Se nearest across (its joined cell's furthest atom, of Se, moved 1.39 Å; less sure, for a rearranged joined cell)"], "bonding": "shortest distance across 2.42 Å (Al–Se, the film's atom first); contacts within 1.17 times their covalent radii and 0.7 Å of both atoms' shortest: Al–Se 4.8 per nm² at 2.42–2.69 Å, Sc–Se 11.9 per nm² at 2.68–3.09 Å", "structure": {"cell_A": [[4.026, 0.0, 0.0], [0.0, 20.918, 0.0], [0.0, 0.0, 50.4]], "symbols": "Se In In Se Se In In Se Se In In Se Se In In Se Se In In Se Se In In Se Se In In Se Se In In Se Se In In Se Se In In Se Se In In Se Se In In Se Se In In Se Se In In Se Se In In Se Se In In Se Se In In Se Se In In Se Al Al Sc Al Al Al Sc Al Al Al Sc Al Al Al Sc Al Al Al Sc Al Al Al Sc Al Al Al Sc Al Al Al Sc Al Al Al Sc Al Al Al Sc Al Al Al Sc Al Al Al Sc Al Al Al Sc Al Al Al Sc Al Al Al Sc Al", "substrate_atoms": 72, "positions_from_the_learned_potential_A": [[0.01, 2.33, 7.67], [2.02, 1.17, 8.94], [2.01, 1.16, 11.74], [0.0, 2.32, 13.01], [2.01, 1.16, 16.14], [0.0, 2.32, 17.4], [0.0, 2.32, 20.2], [2.01, 1.16, 21.46], [0.0, 2.32, 24.59], [2.01, 1.18, 25.87], [2.13, 1.87, 28.65], [0.11, 2.73, 30.55], [2.02, 5.82, 7.67], [0.01, 4.66, 8.94], [0.0, 4.65, 11.74], [2.01, 5.81, 13.01], [0.0, 4.65, 16.14], [2.01, 5.81, 17.4], [2.01, 5.81, 20.2], [0.0, 4.65, 21.46], [2.01, 5.81, 24.59], [4.02, 4.65, 25.88], [1.99, 4.8, 28.2], [2.16, 5.99, 30.81], [0.01, 9.3, 7.67], [2.02, 8.14, 8.94], [2.01, 8.13, 11.74], [0.0, 9.3, 13.01], [2.01, 8.13, 16.14], [0.0, 9.3, 17.4], [0.0, 9.3, 20.2], [2.01, 8.13, 21.46], [0.0, 9.3, 24.59], [2.02, 8.12, 25.98], [0.02, 7.3, 28.21], [0.11, 9.16, 30.4], [2.02, 12.79, 7.67], [0.01, 11.63, 8.94], [0.0, 11.62, 11.74], [2.01, 12.78, 13.01], [0.0, 11.62, 16.14], [2.01, 12.78, 17.4], [2.01, 12.78, 20.2], [0.0, 11.62, 21.46], [2.01, 12.78, 24.59], [4.03, 11.56, 25.85], [0.09, 11.28, 28.68], [2.1, 12.68, 29.83], [0.01, 16.28, 7.67], [2.02, 15.11, 8.94], [2.01, 15.11, 11.74], [0.0, 16.27, 13.01], [2.01, 15.11, 16.14], [0.0, 16.27, 17.4], [0.0, 16.27, 20.2], [2.01, 15.11, 21.46], [0.0, 16.27, 24.59], [2.01, 15.1, 25.84], [2.12, 15.15, 28.69], [0.09, 16.53, 30.1], [2.02, 19.76, 7.67], [0.01, 18.6, 8.94], [0.0, 18.59, 11.74], [2.01, 19.76, 13.01], [0.0, 18.59, 16.14], [2.01, 19.76, 17.4], [2.01, 19.76, 20.2], [0.0, 18.59, 21.46], [2.01, 19.76, 24.59], [4.02, 18.62, 25.83], [0.1, 18.87, 28.65], [2.12, 20.21, 29.81], [2.14, 1.83, 42.71], [0.12, 3.93, 42.73], [2.14, 3.92, 40.63], [0.13, 1.83, 40.68], [2.14, 1.83, 38.6], [0.13, 3.92, 38.6], [2.14, 3.93, 36.55], [0.13, 1.83, 36.57], [2.14, 1.8, 34.52], [0.13, 3.93, 34.45], [2.14, 3.82, 32.39], [0.13, 1.68, 32.76], [2.14, 18.56, 42.71], [0.12, 20.66, 42.73], [2.14, 20.66, 40.63], [0.13, 18.57, 40.68], [2.14, 18.56, 38.6], [0.13, 20.66, 38.6], [2.14, 20.65, 36.58], [0.13, 18.55, 36.59], [2.14, 18.49, 34.57], [0.13, 20.56, 34.57], [2.14, 20.5, 32.5], [0.13, 18.52, 32.69], [2.14, 14.38, 42.71], [0.12, 16.48, 42.73], [2.14, 16.47, 40.63], [0.13, 14.38, 40.68], [2.14, 14.38, 38.6], [0.13, 16.47, 38.6], [2.14, 16.47, 36.62], [0.13, 14.39, 36.58], [2.14, 14.45, 34.57], [0.12, 16.47, 34.52], [2.14, 16.46, 32.35], [0.12, 14.41, 32.69], [2.14, 10.2, 42.71], [0.12, 12.29, 42.73], [2.14, 12.29, 40.63], [0.13, 10.2, 40.68], [2.14, 10.2, 38.6], [0.13, 12.29, 38.6], [2.14, 12.29, 36.58], [0.13, 10.2, 36.56], [2.13, 10.22, 34.49], [0.12, 12.38, 34.57], [2.13, 12.43, 32.52], [0.12, 10.37, 32.66], [2.14, 6.01, 42.71], [0.12, 8.11, 42.73], [2.14, 8.1, 40.63], [0.13, 6.02, 40.68], [2.14, 6.01, 38.6], [0.13, 8.11, 38.6], [2.14, 8.12, 36.54], [0.13, 6.03, 36.52], [2.14, 6.04, 34.49], [0.12, 8.15, 34.4], [2.13, 8.28, 32.25], [0.12, 6.04, 32.57]], "relaxed_positions_A": [[0.01, 2.33, 7.67], [2.02, 1.17, 8.94], [2.01, 1.16, 11.74], [0.0, 2.32, 13.01], [2.01, 1.16, 16.14], [0.0, 2.32, 17.4], [0.0, 2.32, 20.2], [2.01, 1.16, 21.46], [0.0, 2.32, 24.59], [2.01, 1.17, 25.87], [2.11, 1.92, 28.61], [0.11, 2.66, 30.64], [2.02, 5.82, 7.67], [0.01, 4.66, 8.94], [0.0, 4.65, 11.74], [2.01, 5.81, 13.01], [0.0, 4.65, 16.14], [2.01, 5.81, 17.4], [2.01, 5.81, 20.2], [0.0, 4.65, 21.46], [2.01, 5.81, 24.59], [4.02, 4.64, 25.89], [2.0, 4.82, 28.21], [2.17, 5.96, 30.86], [0.01, 9.3, 7.67], [2.02, 8.14, 8.94], [2.01, 8.13, 11.74], [0.0, 9.3, 13.01], [2.01, 8.13, 16.14], [0.0, 9.3, 17.4], [0.0, 9.3, 20.2], [2.01, 8.13, 21.46], [0.0, 9.3, 24.59], [2.02, 8.15, 25.98], [0.04, 7.37, 28.15], [0.11, 9.11, 30.38], [2.02, 12.79, 7.67], [0.01, 11.63, 8.94], [0.0, 11.62, 11.74], [2.01, 12.78, 13.01], [0.0, 11.62, 16.14], [2.01, 12.78, 17.4], [2.01, 12.78, 20.2], [0.0, 11.62, 21.46], [2.01, 12.78, 24.59], [4.03, 11.55, 25.84], [0.08, 11.23, 28.66], [2.09, 12.65, 29.79], [0.01, 16.28, 7.67], [2.02, 15.11, 8.94], [2.01, 15.11, 11.74], [0.0, 16.27, 13.01], [2.01, 15.11, 16.14], [0.0, 16.27, 17.4], [0.0, 16.27, 20.2], [2.01, 15.11, 21.46], [0.0, 16.27, 24.59], [2.01, 15.1, 25.84], [2.11, 15.12, 28.69], [0.08, 16.53, 30.09], [2.02, 19.76, 7.67], [0.01, 18.6, 8.94], [0.0, 18.59, 11.74], [2.01, 19.76, 13.01], [0.0, 18.59, 16.14], [2.01, 19.76, 17.4], [2.01, 19.76, 20.2], [0.0, 18.59, 21.46], [2.01, 19.76, 24.59], [4.03, 18.62, 25.84], [0.08, 18.86, 28.65], [2.1, 20.23, 29.76], [2.14, 1.84, 42.77], [0.12, 3.94, 42.78], [2.13, 3.94, 40.68], [0.12, 1.85, 40.74], [2.13, 1.84, 38.66], [0.12, 3.94, 38.66], [2.14, 3.94, 36.58], [0.12, 1.84, 36.61], [2.14, 1.79, 34.58], [0.12, 3.96, 34.5], [2.14, 3.78, 32.4], [0.12, 1.69, 32.85], [2.14, 18.58, 42.77], [0.12, 20.67, 42.78], [2.13, 20.67, 40.68], [0.12, 18.58, 40.74], [2.13, 18.58, 38.66], [0.12, 20.67, 38.66], [2.14, 20.65, 36.61], [0.12, 18.55, 36.64], [2.13, 18.51, 34.58], [0.12, 20.54, 34.59], [2.13, 20.51, 32.49], [0.12, 18.52, 32.71], [2.14, 14.39, 42.77], [0.12, 16.49, 42.78], [2.13, 16.49, 40.68], [0.12, 14.4, 40.74], [2.13, 14.39, 38.66], [0.12, 16.49, 38.66], [2.14, 16.48, 36.64], [0.12, 14.4, 36.64], [2.13, 14.43, 34.6], [0.12, 16.47, 34.56], [2.14, 16.46, 32.4], [0.12, 14.41, 32.73], [2.14, 10.21, 42.77], [0.12, 12.31, 42.78], [2.13, 12.3, 40.68], [0.12, 10.21, 40.74], [2.13, 10.21, 38.66], [0.12, 12.31, 38.66], [2.13, 12.31, 36.62], [0.12, 10.21, 36.59], [2.13, 10.24, 34.53], [0.12, 12.39, 34.6], [2.13, 12.43, 32.51], [0.12, 10.38, 32.71], [2.14, 6.03, 42.77], [0.12, 8.12, 42.78], [2.13, 8.12, 40.68], [0.12, 6.03, 40.74], [2.13, 6.03, 38.66], [0.12, 8.12, 38.66], [2.13, 8.13, 36.57], [0.12, 6.04, 36.58], [2.14, 6.05, 34.54], [0.12, 8.15, 34.44], [2.13, 8.31, 32.27], [0.13, 6.04, 32.61]], "largest_force_eV_per_A": 0.019}, "notes_on_the_results": {"warnings": ["The joined cell has rearranged, moving an atom of In in InSe by 2.2 Å, and another search could end elsewhere.", "The crystals have begun to react or mix, and the values include that. These atoms have lost at least half of their shortest bonds to their own crystal, and are bonded to the other: 1 Se of InSe (from In to Al)."]}, "run_times": ["structure search with the learned potential PET-MAD and D3 (132 atoms): 189 s on 16 vCPUs (Intel Xeon).", "r²SCAN+rVV10 potentials and edges of a bulk crystal in our DFT code (8 atoms): 8 s on 16 vCPUs (Intel Xeon).", "HSE06 band edges of a bulk crystal in our DFT code (8 atoms): 14 s on 16 vCPUs (Intel Xeon).", "r²SCAN+rVV10 relaxation of a slab in our DFT code, 5 runs (60 to 132 atoms): 68 to 846 s each on 16 vCPUs (AMD EPYC, Intel Xeon).", "r²SCAN+rVV10 single point of a slab in our DFT code, 5 runs (60 to 132 atoms): 27 to 493 s each on 16 vCPUs (AMD EPYC, Intel Xeon)."]}